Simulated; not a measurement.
{"formula": "CuCmOS", "space_group": "P4/nmm", "property": "magnetic ordering temperature, exchange couplings and magnons", "method": {"name": "r²SCAN fit to collinear orders' energies, with a classical Monte Carlo", "program": "The DFT code and UppASD 6.0.2", "known_error": "Our tests had too few crystals with such spins to give its error."}, "notes": ["The couplings are from the energies of collinear orders, with the relaxed crystal held. 14 runs were made, in cells of up to 32 atoms. The k-meshes have 24 to 72 points.", "The Curie–Weiss temperature is much rougher than an ordering temperature, and can have the wrong sign where couplings compete.", "With the same couplings, quantum spins S would have mean-field and Curie–Weiss temperatures (S + 1)/S times as large as these classical ones.", "The remaining notes are on the crystal's structure and ground state.", "Nearly all the compounds of Cm from which the hull is built are copies of like elements' compounds, so a missing competing phase is likelier than usual.", "The gap in r²SCAN is typically 20 to 30% too narrow, by our tests.", "r²SCAN can choose the wrong magnetic order, or give one to a crystal that really has none."], "caution": "Some of these results are doubtful; see the notes after them.", "values": {"neel_temperature_K": null}, "structure": {"origin_choice": 2, "cell": {"a": 3.877, "c": 8.43}, "sites": [["Cu", "2a", 0.75, 0.25, 0], ["Cm", "2c", 0.25, 0.25, 0.3528], ["O", "2b", 0.75, 0.25, 0.5], ["S", "2c", 0.25, 0.25, 0.8329]], "relaxed_in": "r²SCAN", "starting_structure": "a guess, made by putting other elements into another crystal's structure, with its cell estimated from like compounds, by learned potentials and a fit to DFT's volumes"}, "ground_state": {"method": "r²SCAN", "program": "dft", "energy_above_hull_meV_per_atom": 4, "magnetic_order": "antiferromagnetic"}, "notes_on_the_results": {"notes": ["Because of the f moments of Cm, none of the figures below is given as a value.", "They are fitted to E = −Σ J e·e over pairs of unit vectors, so a positive J favours parallel spins. There are 5 couplings, out to 6.6 Å, which take in those of longer bonds. Of the couplings, 2 are too small to tell from none, and taken as none. The fit misses the energies by 0.15 meV per spin, where those energies span 26 meV per spin. The spins are Cm 7.0 μB, by the orders' net moments. Spin–orbit coupling is left out, and the functional describes the f moments of Cm badly, so what follows may be far from the truth.", "The chief couplings in meV, each with the first atom's number of such neighbours and how their spins lie: Cm–Cm −5.15 (4 at 3.70 Å, half opposed), −3.77 (4 at 3.88 Å, opposed), −0.20 (4 at 6.55 Å, half opposed).", "All of one atom's couplings add up to: Cm +15.1 meV. In such a sum each counts as positive where it favours this order. In the model, parallel spins lie 26 meV per spin above this order, with the structure held.", "In the model this order is stable against every small turn, so no spiral, canting or other order lies lower.", "In a classical Monte Carlo (UppASD) it orders at 21 K, against 58 K in mean field. In one direction its order has next to no stiffness, since its layers or chains are hardly coupled or since couplings cancel, and a lone layer or chain of such spins never quite orders. So the Monte Carlo's figure is only an estimate: the temperature at which the order spreads across the finite sample that was simulated, or across one of its layers. Whether and where the real crystal orders would depend on its anisotropy and on quantum fluctuations, which are left out. Couplings that oppose this order cancel 42% of those that favour it. The Monte Carlo's figure is sensitive to errors in that share. The Curie–Weiss temperature is −141 K for these classical spins.", "Magnons, by UppASD's linear spin-wave theory without anisotropy: their band is 7.4 meV wide, and the lowest branch's long waves travel at up to 1.3 km/s. Another branch, with little or no gap, reaches 3.1 km/s, by the same theory in our own scripts. The second is taken as the magnons' speed."]}, "run_times": {"this_property": ["r²SCAN single point, 9 runs (spin-polarised): from 21 s (16 atoms, 36 k-points) to 90 s (16 atoms, 40 k-points) on 4 vCPUs (Intel Xeon), summing to 7.8 min.", "r²SCAN single point, 5 runs (32 atoms, 24 k-points, spin-polarised): 33 to 68 s each on 16 vCPUs (Intel Xeon), summing to 4.2 min.", "UppASD, classical Heisenberg Monte Carlo temperature scan with the model's ground state and spin waves (4 spins and 24 couplings per cell, supercells of some thousands of spins): 36 s on 16 vCPUs (AMD EPYC).", "Together these used 1.8 vCPU-hours."]}}